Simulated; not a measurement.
{"formula": "ThMgZn4", "space_group": "P6/mmm", "property": "Bader charges", "method": {"name": "r²SCAN, with Bader's analysis of the density", "program": "our DFT code", "known_error": "In our tests on over 100 crystals, our DFT code's and VASP's mean charges of an element differed by 0.01 e in the median, and by about 0.3 e at most, in perchlorates, where our DFT code's match a calculation with all the electrons."}, "notes": ["A Bader charge is not an oxidation state: in a salt it's usually smaller, and in an alloy it also counts how the atoms share the space.", "Our own script averages the atoms' charges, and gives any maximum of the density on a bond between two like atoms of a non-metal or metalloid to those atoms.", "Electrons between the atoms, as in an electride, count as an atom's unless the density has a maximum there.", "The values leave out spin–orbit coupling."], "structure": {"cell": {"a": 4.322, "c": 7.042}, "sites": [["Th", "1a", 0, 0, 0], ["Mg", "1b", 0, 0, 0.5], ["Zn", "4h", "1/3", "2/3", 0.2894]], "relaxed_in": "r²SCAN", "starting_structure": "a guess, made by putting other elements into another crystal's structure, and relaxing or resizing it with learned potentials"}, "values": {"mean_charges_e": {"Th": 1.58, "Mg": 1.56, "Zn": -0.79}, "mean_basin_volumes_Å3": {"Th": 25.3, "Mg": 6.2, "Zn": 20.6}}, "ground_state": {"method": "r²SCAN", "program": "our DFT code", "energy_above_hull_meV_per_atom": 0, "magnetic_order": "none"}, "run_times": {"this_property": ["Our DFT code, r²SCAN single point with Bader charges (6 atoms, 1,008 k-points): 19 s on 4 vCPUs (Intel Xeon)."]}}